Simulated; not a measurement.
{"series": "Solutes and the host's own atoms diffusing along the coincidence interface of Ru(0001) with N-terminated WC-type TaN(0001)", "what_changes": "the moving element", "about": "These values are gathered from the members' own records, and the series may have further members that aren't given here. A pair of members is compared in the methods that have both. The methods disagree on it if two put it in opposite orders, each by more than any stated margin, and it's otherwise too close to tell if one is within that margin. Signs are counted likewise. A percentage is null where the mean size is within the margin. Agreement between methods doesn't show that they're right.", "quantities": [{"quantity": "activation energy in the easiest direction, in eV", "methods_and_checks": [{"for": ["H", "C", "N", "O", "Ti", "Cu", "Mo", "Ru's own atoms", "Ta", "W"], "about": "r²SCAN forms and saddles in the DFT code, from a learned potential's search, with the other methods as single points on those structures, scaled to their own lattices. They're at 0 K, with one defect in a small periodic cell. Each activation energy counts from the lowest state in its own cell, so an interface that binds the mover can have a higher one than the crystal and still carry more. H, B, C, N and O were made to travel only as interstitials. Guests weren't tried inside the liner or cap. This sort missed its lab check, of activation energies along wires' interfaces. Differences between liners or caps were off by 0.39 eV, or 128% of their measured size. Real liners and caps are often amorphous, and ours are crystals."}, {"for": ["Co"], "about": "r²SCAN forms and saddles in the DFT code, from a learned potential's search, with the other methods as single points on those structures, scaled to their own lattices. They're at 0 K, with one defect in a small periodic cell. Each activation energy counts from the lowest state in its own cell, so an interface that binds the mover can have a higher one than the crystal and still carry more. H, B, C, N and O were made to travel only as interstitials. Guests weren't tried inside the liner or cap. This sort missed its lab check, of activation energies along wires' interfaces. Differences between liners or caps were off by 0.39 eV, or 128% of their measured size. Real liners and caps are often amorphous, and ours are crystals."}], "members": [{"member": "H", "r²SCAN": 0.67, "PBEsol": 0.74, "RPBE": 0.65}, {"member": "C", "r²SCAN": 1.59, "PBEsol": 1.65, "RPBE": 1.44}, {"member": "N", "note": "For N as an interstitial, at the interface: its lowest form also has Ru of the clean cell over 0.7 Å from any site, as when the guest pushes an atom aside or takes its place, or the other material flexes.", "r²SCAN": 1.46, "PBEsol": 1.39, "RPBE": 1.47}, {"member": "O", "r²SCAN": 2.62, "PBEsol": 2.66, "RPBE": 2.59}, {"member": "Ti", "r²SCAN": 3.44, "PBEsol": 3.82, "RPBE": 3.21}, {"member": "Co", "r²SCAN": 2.47, "PBEsol": 2.8, "RPBE": 2.15}, {"member": "Cu", "note": "For Cu in place of Ru, with one Ru vacancy, at the interface: the final single point at its highest point along [2-1-10] is magnetic, which lowers it by 0.05 eV in r²SCAN, and it wasn't relaxed in that state.", "r²SCAN": 2.54, "PBEsol": 2.96, "RPBE": 2.34}, {"member": "Mo", "r²SCAN": 2.98, "PBEsol": 3.39, "RPBE": 2.72}, {"member": "Ru's own atoms", "r²SCAN": 2.4, "PBEsol": 2.78, "RPBE": 2.2}, {"member": "Ta", "r²SCAN": 3.38, "PBEsol": 3.78, "RPBE": 2.97}, {"member": "W", "r²SCAN": 3.09, "PBEsol": 3.27, "RPBE": 2.93}], "agreement": {"margin": 0.05, "PBEsol against r²SCAN": {"on_each_member's_sign": {"agree": 11, "disagree": 0}, "on_each_pair's_order": {"agree": 49, "disagree": 4, "too_close_to_tell": 2}, "mean_difference": 0.236, "mean_absolute_difference_as_percent_of_the_mean_size": 10.3, "mean_absolute_difference_in_changes_between_members_as_percent_of_their_mean_size": 21.1}, "RPBE against r²SCAN": {"on_each_member's_sign": {"agree": 11, "disagree": 0}, "on_each_pair's_order": {"agree": 52, "disagree": 0, "too_close_to_tell": 3}, "mean_difference": -0.179, "mean_absolute_difference_as_percent_of_the_mean_size": 7.5, "mean_absolute_difference_in_changes_between_members_as_percent_of_their_mean_size": 15.3}}}, {"quantity": "segregation energy of the lowest state, in eV (negative where it's bound)", "methods_and_checks": [{"for": ["H", "C", "N", "O", "Ti", "Cu", "Mo", "Ta", "W"], "about": "r²SCAN forms and saddles in the DFT code, from a learned potential's search, with the other methods as single points on those structures, scaled to their own lattices. They're at 0 K, with one defect in a small periodic cell. Each activation energy counts from the lowest state in its own cell, so an interface that binds the mover can have a higher one than the crystal and still carry more. H, B, C, N and O were made to travel only as interstitials. Guests weren't tried inside the liner or cap. This sort missed its lab check, of activation energies along wires' interfaces. Differences between liners or caps were off by 0.39 eV, or 128% of their measured size. Real liners and caps are often amorphous, and ours are crystals."}, {"for": ["Co"], "about": "r²SCAN forms and saddles in the DFT code, from a learned potential's search, with the other methods as single points on those structures, scaled to their own lattices. They're at 0 K, with one defect in a small periodic cell. Each activation energy counts from the lowest state in its own cell, so an interface that binds the mover can have a higher one than the crystal and still carry more. H, B, C, N and O were made to travel only as interstitials. Guests weren't tried inside the liner or cap. This sort missed its lab check, of activation energies along wires' interfaces. Differences between liners or caps were off by 0.39 eV, or 128% of their measured size. Real liners and caps are often amorphous, and ours are crystals."}], "members": [{"member": "H", "r²SCAN": 0.03, "PBEsol": 0.01, "RPBE": 0.01}, {"member": "C", "r²SCAN": -0.62, "PBEsol": -0.6, "RPBE": -0.53}, {"member": "N", "note": "For N as an interstitial, at the interface: its lowest form also has Ru of the clean cell over 0.7 Å from any site, as when the guest pushes an atom aside or takes its place, or the other material flexes.", "r²SCAN": -0.78, "PBEsol": -0.58}, {"member": "O", "r²SCAN": -2.1, "PBEsol": -2.08, "RPBE": -2.13}, {"member": "Ti", "r²SCAN": -2.27, "PBEsol": -2.29, "RPBE": -2.08}, {"member": "Co", "r²SCAN": -0.65, "PBEsol": -0.34, "RPBE": -0.39}, {"member": "Cu", "note": "For Cu in place of Ru, with one Ru vacancy, at the interface: the final single point at its highest point along [2-1-10] is magnetic, which lowers it by 0.05 eV in r²SCAN, and it wasn't relaxed in that state."}, {"member": "Mo", "r²SCAN": -0.88, "PBEsol": -0.95, "RPBE": -0.77}, {"member": "Ta", "r²SCAN": -1.78, "PBEsol": -1.84, "RPBE": -1.63}, {"member": "W", "r²SCAN": -0.7, "PBEsol": -0.8, "RPBE": -0.6}]}, {"quantity": "activation energy in the easiest direction less the perfect crystal's, in eV", "methods_and_checks": [{"for": ["H", "C", "N", "O", "Ti", "Cu", "Mo", "Ru's own atoms", "Ta", "W"], "about": "r²SCAN forms and saddles in the DFT code, from a learned potential's search, with the other methods as single points on those structures, scaled to their own lattices. They're at 0 K, with one defect in a small periodic cell. Each activation energy counts from the lowest state in its own cell, so an interface that binds the mover can have a higher one than the crystal and still carry more. H, B, C, N and O were made to travel only as interstitials. Guests weren't tried inside the liner or cap. This sort missed its lab check, of activation energies along wires' interfaces. Differences between liners or caps were off by 0.39 eV, or 128% of their measured size. Real liners and caps are often amorphous, and ours are crystals."}, {"for": ["Co"], "about": "r²SCAN forms and saddles in the DFT code, from a learned potential's search, with the other methods as single points on those structures, scaled to their own lattices. They're at 0 K, with one defect in a small periodic cell. Each activation energy counts from the lowest state in its own cell, so an interface that binds the mover can have a higher one than the crystal and still carry more. H, B, C, N and O were made to travel only as interstitials. Guests weren't tried inside the liner or cap. This sort missed its lab check, of activation energies along wires' interfaces. Differences between liners or caps were off by 0.39 eV, or 128% of their measured size. Real liners and caps are often amorphous, and ours are crystals."}], "members": [{"member": "H", "r²SCAN": 0.15, "PBEsol": 0.16, "RPBE": 0.15}, {"member": "C", "r²SCAN": 0.14, "PBEsol": 0.07, "RPBE": 0.04}, {"member": "N", "note": "For N as an interstitial, at the interface: its lowest form also has Ru of the clean cell over 0.7 Å from any site, as when the guest pushes an atom aside or takes its place, or the other material flexes.", "r²SCAN": 0.45, "PBEsol": 0.32, "RPBE": 0.59}, {"member": "O", "r²SCAN": 1.48, "PBEsol": 1.63, "RPBE": 1.61}, {"member": "Ti", "r²SCAN": -1.62, "PBEsol": -1.51, "RPBE": -1.51}, {"member": "Co", "r²SCAN": -2.34, "PBEsol": -2.4, "RPBE": -2.43}, {"member": "Cu", "note": "For Cu in place of Ru, with one Ru vacancy, at the interface: the final single point at its highest point along [2-1-10] is magnetic, which lowers it by 0.05 eV in r²SCAN, and it wasn't relaxed in that state.", "r²SCAN": -2.2, "PBEsol": -2.06, "RPBE": -2.1}, {"member": "Mo", "r²SCAN": -2.28, "PBEsol": -2.16, "RPBE": -2.18}, {"member": "Ru's own atoms", "r²SCAN": -2.86, "PBEsol": -2.78, "RPBE": -2.71}, {"member": "Ta", "r²SCAN": -1.71, "PBEsol": -1.59, "RPBE": -1.77}, {"member": "W", "r²SCAN": -2.18, "PBEsol": -2.29, "RPBE": -1.98}], "agreement": {"margin": 0.05, "PBEsol against r²SCAN": {"on_each_member's_sign": {"agree": 11, "disagree": 0}, "on_each_pair's_order": {"agree": 52, "disagree": 1, "too_close_to_tell": 2}, "mean_difference": 0.0327, "mean_absolute_difference_as_percent_of_the_mean_size": 6.3, "mean_absolute_difference_in_changes_between_members_as_percent_of_their_mean_size": 7.6}, "RPBE against r²SCAN": {"on_each_member's_sign": {"agree": 10, "disagree": 0, "too_close_to_tell": 1}, "on_each_pair's_order": {"agree": 53, "disagree": 0, "too_close_to_tell": 2}, "mean_difference": 0.0618, "mean_absolute_difference_as_percent_of_the_mean_size": 6.8, "mean_absolute_difference_in_changes_between_members_as_percent_of_their_mean_size": 7.3}}}, {"quantity": "activation energy of that mover's dilute flux in the easiest direction less the perfect crystal's, in eV (with the segregation energy counted)", "methods_and_checks": [{"for": ["H", "C", "N", "O", "Ti", "Cu", "Mo", "Ta", "W"], "about": "r²SCAN forms and saddles in the DFT code, from a learned potential's search, with the other methods as single points on those structures, scaled to their own lattices. They're at 0 K, with one defect in a small periodic cell. Each activation energy counts from the lowest state in its own cell, so an interface that binds the mover can have a higher one than the crystal and still carry more. H, B, C, N and O were made to travel only as interstitials. Guests weren't tried inside the liner or cap. This sort missed its lab check, of activation energies along wires' interfaces. Differences between liners or caps were off by 0.39 eV, or 128% of their measured size. Real liners and caps are often amorphous, and ours are crystals."}, {"for": ["Co"], "about": "r²SCAN forms and saddles in the DFT code, from a learned potential's search, with the other methods as single points on those structures, scaled to their own lattices. They're at 0 K, with one defect in a small periodic cell. Each activation energy counts from the lowest state in its own cell, so an interface that binds the mover can have a higher one than the crystal and still carry more. H, B, C, N and O were made to travel only as interstitials. Guests weren't tried inside the liner or cap. This sort missed its lab check, of activation energies along wires' interfaces. Differences between liners or caps were off by 0.39 eV, or 128% of their measured size. Real liners and caps are often amorphous, and ours are crystals."}], "members": [{"member": "H", "r²SCAN": 0.19, "PBEsol": 0.17, "RPBE": 0.16}, {"member": "C", "r²SCAN": -0.49, "PBEsol": -0.53, "RPBE": -0.49}, {"member": "N", "note": "For N as an interstitial, at the interface: its lowest form also has Ru of the clean cell over 0.7 Å from any site, as when the guest pushes an atom aside or takes its place, or the other material flexes.", "r²SCAN": -0.33, "PBEsol": -0.26, "RPBE": -0.25}, {"member": "O", "r²SCAN": -0.62, "PBEsol": -0.45, "RPBE": -0.53}, {"member": "Ti", "r²SCAN": -3.89, "PBEsol": -3.81, "RPBE": -3.6}, {"member": "Co", "r²SCAN": -2.98, "PBEsol": -2.73, "RPBE": -2.82}, {"member": "Cu", "note": "For Cu in place of Ru, with one Ru vacancy, at the interface: the final single point at its highest point along [2-1-10] is magnetic, which lowers it by 0.05 eV in r²SCAN, and it wasn't relaxed in that state.", "r²SCAN": -3.1, "PBEsol": -2.92, "RPBE": -2.94}, {"member": "Mo", "r²SCAN": -3.15, "PBEsol": -3.11, "RPBE": -2.95}, {"member": "Ta", "r²SCAN": -3.5, "PBEsol": -3.43, "RPBE": -3.4}, {"member": "W", "r²SCAN": -2.87, "PBEsol": -3.09, "RPBE": -2.57}], "agreement": {"margin": 0.05, "PBEsol against r²SCAN": {"on_each_member's_sign": {"agree": 10, "disagree": 0}, "on_each_pair's_order": {"agree": 40, "disagree": 3, "too_close_to_tell": 2}, "mean_difference": 0.058, "mean_absolute_difference_as_percent_of_the_mean_size": 5.4, "mean_absolute_difference_in_changes_between_members_as_percent_of_their_mean_size": 8.6}, "RPBE against r²SCAN": {"on_each_member's_sign": {"agree": 10, "disagree": 0}, "on_each_pair's_order": {"agree": 43, "disagree": 0, "too_close_to_tell": 2}, "mean_difference": 0.135, "mean_absolute_difference_as_percent_of_the_mean_size": 6.7, "mean_absolute_difference_in_changes_between_members_as_percent_of_their_mean_size": 7.4}}}]}